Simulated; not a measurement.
{"formula": "V12NiSn3", "space_group": "Pmmm", "property": "orbital make-up of the electronic states", "method": {"name": "r²SCAN, with Löwdin's projections of the states", "program": "our DFT code", "known_error": "In our tests on 61 crystals, our DFT code and VASP agreed within 0.05 eV on a centre and 1 point on a share nine times in ten, but another choice of orbitals often changes a share by 10 to 60% of itself, and typically moves a centre by 0.1 eV, or by 0.3 for an early metal's d and 0.7 for a metal's p."}, "notes": ["Our DFT code projects the states on free atoms' orbitals, made orthogonal by Löwdin's method, and our own script averages over energy, so counts and shares are approximate.", "A shell's centre is the mean energy of the middle 80% of its filled states, over all its element's atoms, and its marks are the means around their 10% and 90% points. Its count includes its share of the bonds, so a formally empty shell has one too.", "Energies are from the Fermi level, and states are counted down to −12 eV, or −17 for V 3d, Sn 5s and Sn 5p. A shell may have gaps between its marks, so its centre is a mean and needn't be a level. Weight in a distant band can pull a mark far out, and the centre too.", "Densities of states are of both spins, and are converged to about 5%, except beside narrow peaks and in dips. Those at the Fermi level are averaged over about 0.1 eV, so beside a steep edge they take in its tail.", "The rest of the states lies in shells that aren't named, such as most elements' outer s, or in no orbital, as between the atoms. Most metals' empty p shells aren't projected on, so their neighbours' counts and shares take in part of that weight.", "These states are calculated without spin–orbit coupling, which would split Sn 5p.", "The remaining notes are on the crystal's structure and ground state.", "r²SCAN can give a metal moments that are too large, or that the real one lacks, and can choose the wrong order."], "caution": "The crystal's structure or ground state is in some doubt; see the notes after the results.", "values": {"filled_shells": {"V 3d": {"electrons_per_atom": 4.0, "centre_eV": -1.56, "lower_mark_eV": -3.5, "upper_mark_eV": -0.4}, "Ni 3d": {"electrons_per_atom": 8.7, "centre_eV": -2.27, "lower_mark_eV": -3.0, "upper_mark_eV": -0.9}, "Sn 5s": {"electrons_per_atom": 1.3, "centre_eV": -8.69, "lower_mark_eV": -9.6, "upper_mark_eV": -5.7}, "Sn 5p": {"electrons_per_atom": 3.3, "centre_eV": -3.53, "lower_mark_eV": -5.3, "upper_mark_eV": -1.5}}, "states_at_the_fermi_level_per_eV_per_atom": 0.91, "mean_states_per_eV_per_atom_in_ranges_from_the_fermi_level": {"−1.5 to 0 eV": 1.23, "−0.3 to 0 eV": 1.0, "0 to 0.3 eV": 0.83, "0 to 1.5 eV": 0.86}, "shares_at_the_fermi_level_percent": {"V 3d": 82, "Ni 3d": 5, "Sn 5p": 4, "the rest": 8}, "states_at_the_fermi_level_per_eV_per_atom_of_its_element": {"V 3d": 1.0, "Ni 3d": 0.79, "Sn 5s": 0.013, "Sn 5p": 0.17}}, "structure": {"cell": {"a": 4.912, "b": 4.923, "c": 9.857}, "sites": [["V", "2m", 0, 0.2633, 0], ["V", "2n", 0, 0.2462, 0.5], ["V", "2s", 0.5, 0, 0.1163], ["V", "2s", 0.5, 0, 0.3715], ["V", "4x", 0.256, 0.5, 0.2355], ["Ni", "1f", 0.5, 0.5, 0], ["Sn", "1h", 0.5, 0.5, 0.5], ["Sn", "2q", 0, 0, 0.2484]], "relaxed_in": "r²SCAN", "starting_structure": "a guess, made by putting other elements into a known structure and scaling its cell"}, "ground_state": {"method": "r²SCAN", "program": "our DFT code", "energy_above_hull_meV_per_atom": 57, "magnetic_order": "antiferromagnetic"}, "notes_on_the_results": {"notes": ["Within 1.5 eV of the Fermi level the density of states, per eV and atom and averaged over about 0.1 eV, is highest (1.77) at the lower end of that range. Within 1.5 eV of the Fermi level it is lowest (0.73) at +0.90 eV.", "The remaining notes are on the crystal's structure and ground state.", "In its magnetic order, a distortion strains the crystal by up to 0.3% and shifts atoms by up to 0.08 Å, which is averaged out in the structure that is given."]}, "run_times": {"this_property": ["Our DFT code, r²SCAN single point with density of states (16 atoms, 196 k-points, 1,372-point k-mesh for the density of states, spin-polarised): 7.4 min on 16 vCPUs (AMD EPYC)."]}}